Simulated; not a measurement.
{"series": "Adsorption of compounds of Al on fluorinated rutile SnO₂(110), with 4.7 terminal F and 4.7 bridging F per nm²", "what_changes": "the ligands", "about": "These values are gathered from the members' own records, and the series may have further members that aren't given here. A pair of members is compared in the methods that have both. The methods disagree on it if two put it in opposite orders, each by more than any stated margin, and it's otherwise too close to tell if one is within that margin. Signs are counted likewise. A percentage is null where the mean size is within the margin. Agreement between methods doesn't show that they're right.", "quantities": [{"quantity": "adsorption energy, in eV", "methods_and_checks": ["Plane-wave PAW DFT, with one adsorbate in a periodic slab's cell. A learned potential proposed the poses, r²SCAN+rVV10 relaxed the best, and the other functionals took its lowest structure, which they relaxed again on metals and left as it was elsewhere, so another form may be lower in them. Each value is for the lowest structure found in which the adsorbate stays whole, counted from the clean slab and the free adsorbate, and is negative for binding. A member that reacted in every start, or in effect in its lowest structure, is missing. Reactions weren't searched for and no barrier was calculated, so a member with no remark on a lower product may be only metastable too. Members can also differ in their cell, as each one's coverage shows, and unlike surfaces in their slab's thickness and in how fully they're ended."], "members": [{"member": "AlCl3", "note": "0.8 per nm²; Al bonded to the surface's F at 1.84 Å; counted from the monomer, though its vapour can be largely dimers; the search also met a lower product of a reaction, at -1.91 eV in r²SCAN+rVV10; its class is unchecked against measurements; its own record has a doubt", "r²SCAN+rVV10": -1.31, "rev-vdW-DF2": -1.12, "RPBE-D3": -0.99, "HSE06-D3": -1.32}, {"member": "AlMe2(OiPr)", "note": "0.8 per nm²; Al bonded to the surface's F at 1.83 Å; counted from the monomer, though its vapour can be largely dimers; the search also met a lower product of a reaction, at -3.91 eV in r²SCAN+rVV10; that product may have a partly filled band, so its energy may depend more than usual on the coverage; its class is unchecked against measurements; its own record has a doubt", "r²SCAN+rVV10": -1.81, "rev-vdW-DF2": -1.65, "RPBE-D3": -1.34, "HSE06-D3": -1.53}], "agreement": {"margin": 0.05, "all methods": {"on_each_member's_sign": {"agree": 2, "disagree": 0}, "on_each_pair's_order": {"agree": 1, "disagree": 0}}, "rev-vdW-DF2 against r²SCAN+rVV10": {"on_each_member's_sign": {"agree": 2, "disagree": 0}, "on_each_pair's_order": {"agree": 1, "disagree": 0}, "mean_difference": 0.175, "mean_absolute_difference_as_percent_of_the_mean_size": 11.2, "mean_absolute_difference_in_changes_between_members_as_percent_of_their_mean_size": 6.0}, "RPBE-D3 against r²SCAN+rVV10": {"on_each_member's_sign": {"agree": 2, "disagree": 0}, "on_each_pair's_order": {"agree": 1, "disagree": 0}, "mean_difference": 0.395, "mean_absolute_difference_as_percent_of_the_mean_size": 25.3, "mean_absolute_difference_in_changes_between_members_as_percent_of_their_mean_size": 30.0}, "HSE06-D3 against r²SCAN+rVV10": {"on_each_member's_sign": {"agree": 2, "disagree": 0}, "on_each_pair's_order": {"agree": 1, "disagree": 0}, "mean_difference": 0.135, "mean_absolute_difference_as_percent_of_the_mean_size": 9.3, "mean_absolute_difference_in_changes_between_members_as_percent_of_their_mean_size": 58.0}}}]}